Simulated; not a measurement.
{"formula": "Ca6Ag16P", "space_group": "Im-3m", "property": "Bader charges", "method": {"name": "r²SCAN, with Bader's analysis of the density", "program": "our DFT code", "known_error": "In our tests on over 100 crystals, our DFT code's and VASP's mean charges of an element differed by 0.01 e in the median, and by about 0.3 e at most, in perchlorates, where our DFT code's match a calculation with all the electrons."}, "notes": ["A Bader charge is not an oxidation state: in a salt it's usually smaller, and in an alloy it also counts how the atoms share the space.", "Our own script averages the atoms' charges, and gives any maximum of the density on a bond between two like atoms of a non-metal or metalloid to those atoms.", "Electrons between the atoms, as in an electride, count as an atom's unless the density has a maximum there."], "structure": {"cell": {"a": 9.953}, "sites": [["Ca", "12e", 0.2817, 0, 0], ["Ag", "8c", 0.25, 0.25, 0.25], ["Ag", "24h", 0, 0.3404, 0.3404], ["P", "2a", 0, 0, 0]], "relaxed_in": "r²SCAN", "starting_structure": "a guess, made by putting other elements into another crystal's structure, and relaxing or resizing it with learned potentials"}, "values": {"mean_charges_e": {"Ca": 1.43, "Ag": -0.4, "P": -2.1}, "mean_basin_volumes_Å3": {"Ca": 14.7, "Ag": 22.9, "P": 38.9}}, "ground_state": {"method": "r²SCAN", "program": "our DFT code", "energy_above_hull_meV_per_atom": 0, "magnetic_order": "none"}, "run_times": {"this_property": ["Our DFT code, r²SCAN single point with Bader charges (23 atoms, 6×6×6 k-mesh): 76 s on 4 vCPUs (Intel Xeon)."]}}